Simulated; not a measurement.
{"series": "Paramagnetic pairs with La on a site of Hf in polar orthorhombic HfO₂, at the charge +1", "what_changes": "its partner (a small v is a vacancy)", "about": "These values are gathered from the members' own records, and the series may have further members that aren't given here. A pair of members is compared in the methods that have both. The methods disagree on it if two put it in opposite orders, each by more than any stated margin, and it's otherwise too close to tell if one is within that margin. Signs are counted likewise. A percentage is null where the mean size is within the margin. Agreement between methods doesn't show that they're right.", "quantities": [{"quantity": "the principal hyperfine coupling of ¹⁷⁷Hf, for the shell and along the axis where it's largest in HSE06, in MHz", "methods_and_checks": ["These are calculated by DFT in VASP, in HSE06, a dielectric-dependent PBE0, r²SCAN and PBEsol, all at HSE06's static structure, with no spin–orbit coupling. Even in the hybrids, a small isotropic part can be off by tens of per cent or more for that reason, as each record's tests on radicals show. Each cell has one k-point. For the same spin density a coupling goes as 1/S. Against measured couplings, HSE06's median error in size was 7% for nuclei other than transition-metal guests' own, which passed our check, and 39% for those, which missed it: d³ and d⁵ ions were too small, and the d⁷ and d⁸ ions of Co, Ni and Cu too large."], "members": [{"member": "F_O, S = 1/2", "note": "on site 1 of O's 2 kinds (3 Hf at a mean 2.10 Å in the crystal); its own record has a further note; perhaps not the lowest state", "HSE06": -27.1, "DD-PBE0": -25.8, "r²SCAN": -23.3, "PBEsol": -18.6}, {"member": "H_i, S = 1/2", "note": "its own record has a further note; perhaps not the lowest state", "HSE06": -27.5, "DD-PBE0": -26.2, "r²SCAN": -23.4, "PBEsol": -18.5}, {"member": "N_O, S = 1/2", "note": "on site 1 of O's 2 kinds (3 Hf at a mean 2.10 Å in the crystal); its own record has a further note", "HSE06": -15.5, "DD-PBE0": -15.0, "r²SCAN": -17.3, "PBEsol": -13.8}, {"member": "Ta_Hf, S = 1/2", "note": "its own record has a further note; perhaps not the lowest state", "HSE06": -27.3, "DD-PBE0": -25.9, "r²SCAN": -23.4, "PBEsol": -18.5}], "agreement": {"margin": 1.0, "all methods": {"on_each_member's_sign": {"agree": 4, "disagree": 0}, "on_each_pair's_order": {"agree": 3, "disagree": 0, "too_close_to_tell": 3}}, "DD-PBE0 against HSE06": {"on_each_member's_sign": {"agree": 4, "disagree": 0}, "on_each_pair's_order": {"agree": 3, "disagree": 0, "too_close_to_tell": 3}, "mean_difference": 1.13, "mean_absolute_difference_as_percent_of_the_mean_size": 4.6, "mean_absolute_difference_in_changes_between_members_as_percent_of_their_mean_size": 7.5}, "r²SCAN against HSE06": {"on_each_member's_sign": {"agree": 4, "disagree": 0}, "on_each_pair's_order": {"agree": 3, "disagree": 0, "too_close_to_tell": 3}, "mean_difference": 2.5, "mean_absolute_difference_as_percent_of_the_mean_size": 14.0, "mean_absolute_difference_in_changes_between_members_as_percent_of_their_mean_size": 49.2}, "PBEsol against HSE06": {"on_each_member's_sign": {"agree": 4, "disagree": 0}, "on_each_pair's_order": {"agree": 3, "disagree": 0, "too_close_to_tell": 3}, "mean_difference": 7.0, "mean_absolute_difference_as_percent_of_the_mean_size": 28.7, "mean_absolute_difference_in_changes_between_members_as_percent_of_their_mean_size": 61.3}}}, {"quantity": "the principal hyperfine coupling of ¹⁷O, for the shell and along the axis where it's largest in HSE06, in MHz", "methods_and_checks": ["These are calculated by DFT in VASP, in HSE06, a dielectric-dependent PBE0, r²SCAN and PBEsol, all at HSE06's static structure, with no spin–orbit coupling. Even in the hybrids, a small isotropic part can be off by tens of per cent or more for that reason, as each record's tests on radicals show. Each cell has one k-point. For the same spin density a coupling goes as 1/S. Against measured couplings, HSE06's median error in size was 7% for nuclei other than transition-metal guests' own, which passed our check, and 39% for those, which missed it: d³ and d⁵ ions were too small, and the d⁷ and d⁸ ions of Co, Ni and Cu too large."], "members": [{"member": "F_O, S = 1/2", "note": "on site 1 of O's 2 kinds (3 Hf at a mean 2.10 Å in the crystal); its own record has a further note; perhaps not the lowest state", "HSE06": -232.0, "DD-PBE0": -225.0, "r²SCAN": -242.0, "PBEsol": -176.0}, {"member": "H_i, S = 1/2", "note": "its own record has a further note; perhaps not the lowest state", "HSE06": -233.0, "DD-PBE0": -226.0, "r²SCAN": -244.0, "PBEsol": -176.0}, {"member": "N_O, S = 1/2", "note": "on site 1 of O's 2 kinds (3 Hf at a mean 2.10 Å in the crystal); its own record has a further note", "HSE06": -70.3, "DD-PBE0": -69.3, "r²SCAN": -78.9, "PBEsol": -61.5}, {"member": "Ta_Hf, S = 1/2", "note": "its own record has a further note; perhaps not the lowest state", "HSE06": -231.0, "DD-PBE0": -224.0, "r²SCAN": -242.0, "PBEsol": -176.0}], "agreement": {"margin": 1.0, "all methods": {"on_each_member's_sign": {"agree": 4, "disagree": 0}, "on_each_pair's_order": {"agree": 3, "disagree": 0, "too_close_to_tell": 3}}, "DD-PBE0 against HSE06": {"on_each_member's_sign": {"agree": 4, "disagree": 0}, "on_each_pair's_order": {"agree": 4, "disagree": 0, "too_close_to_tell": 2}, "mean_difference": 5.5, "mean_absolute_difference_as_percent_of_the_mean_size": 2.9, "mean_absolute_difference_in_changes_between_members_as_percent_of_their_mean_size": 3.7}, "r²SCAN against HSE06": {"on_each_member's_sign": {"agree": 4, "disagree": 0}, "on_each_pair's_order": {"agree": 4, "disagree": 0, "too_close_to_tell": 2}, "mean_difference": -10.2, "mean_absolute_difference_as_percent_of_the_mean_size": 5.3, "mean_absolute_difference_in_changes_between_members_as_percent_of_their_mean_size": 1.7}, "PBEsol against HSE06": {"on_each_member's_sign": {"agree": 4, "disagree": 0}, "on_each_pair's_order": {"agree": 3, "disagree": 0, "too_close_to_tell": 3}, "mean_difference": 44.2, "mean_absolute_difference_as_percent_of_the_mean_size": 23.1, "mean_absolute_difference_in_changes_between_members_as_percent_of_their_mean_size": 29.8}}}]}